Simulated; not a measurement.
{"series": "added X (16.4 per nm², or 2 for each (1×1) cell of the unreconstructed face), on bare CoSi₂(111), ending in a Si–Co–Si trilayer", "what_changes": "the halogen X", "about": "These values are gathered from the members' own records, and the series may have further members that aren't given here. A pair of members is compared in the methods that have both. The methods disagree on it if two put it in opposite orders, each by more than any stated margin, and it's otherwise too close to tell if one is within that margin. Signs are counted likewise. A percentage is null where the mean size is within the margin. Agreement between methods doesn't show that they're right.", "quantities": [{"quantity": "the mean energy of 1/2 X₂(g) → X(surface), in eV", "methods_and_checks": ["r²SCAN+rVV10, on the lowest structures that a search on learned potentials and DFT's relaxations found. A mean or a change counts from the starting surface. RPBE and rev-vdW-DF2 are single points on the r²SCAN+rVV10 structures and lattice, and of those only rev-vdW-DF2 has dispersion. The cell keeps the untreated lattice, so a modified layer can be strained. Energies have no zero-point, thermal or spin–orbit terms, and none is a barrier. These values haven't been checked against measurements."], "members": [{"member": "F", "note": "Back bonds broken in the cell: 16. Added atoms that lie beneath a neighbour: 0. Atoms other than H, N, O, S and halogens that lie over 1.2 Å from the starting places that they best match: 3 Co (up to 2.7 Å) and 6 Si (up to 2.3 Å; 1 lifted by over 1.5 Å, and at most 1.6). With so many moved, another matching of the atoms could give far fewer broken and new bonds. New bonds among the surface's own atoms: 12 Co–Si. Its own record lists a doubt.", "r²SCAN+rVV10": -4.19, "RPBE": -3.63, "rev-vdW-DF2": -3.92}, {"member": "Cl", "note": "Back bonds broken in the cell: 13. Added atoms that lie beneath a neighbour: 0. Atoms other than H, N, O, S and halogens that lie over 1.2 Å from the starting places that they best match: 5 Si (up to 4.7 Å; 3 lifted by over 1.5 Å, and at most 4.2). New bonds among the surface's own atoms: 3 Si–Si. DFT also reached a lower structure, which doesn't count, as Si₂Cl₆ had come off it. The lowest that doesn't count lies 1.28 eV a cell below this one (4% of the first reaction's size). Its own record lists a doubt.", "r²SCAN+rVV10": -1.67, "RPBE": -1.15, "rev-vdW-DF2": -1.53}, {"member": "Br", "note": "Back bonds broken in the cell: 18. Added atoms that lie beneath a neighbour: 0. Atoms other than H, N, O, S and halogens that lie over 1.2 Å from the starting places that they best match: 6 Si (up to 4.8 Å; 6 lifted by over 1.5 Å, and at most 4.3). New bonds among the surface's own atoms: 6 Si–Si. Its own record lists a doubt.", "r²SCAN+rVV10": -1.23, "RPBE": -0.71, "rev-vdW-DF2": -1.09}], "agreement": {"margin": 0.03, "all methods": {"on_each_member's_sign": {"agree": 3, "disagree": 0}, "on_each_pair's_order": {"agree": 3, "disagree": 0}}, "RPBE against r²SCAN+rVV10": {"on_each_member's_sign": {"agree": 3, "disagree": 0}, "on_each_pair's_order": {"agree": 3, "disagree": 0}, "mean_difference": 0.533, "mean_absolute_difference_as_percent_of_the_mean_size": 22.6, "mean_absolute_difference_in_changes_between_members_as_percent_of_their_mean_size": 1.4}, "rev-vdW-DF2 against r²SCAN+rVV10": {"on_each_member's_sign": {"agree": 3, "disagree": 0}, "on_each_pair's_order": {"agree": 3, "disagree": 0}, "mean_difference": 0.183, "mean_absolute_difference_as_percent_of_the_mean_size": 7.8, "mean_absolute_difference_in_changes_between_members_as_percent_of_their_mean_size": 4.4}}}, {"quantity": "the change of the work function, in eV", "methods_and_checks": ["r²SCAN+rVV10, on the lowest structures that a search on learned potentials and DFT's relaxations found. A mean or a change counts from the starting surface. RPBE and rev-vdW-DF2 are single points on the r²SCAN+rVV10 structures and lattice, and of those only rev-vdW-DF2 has dispersion. The cell keeps the untreated lattice, so a modified layer can be strained. Energies have no zero-point, thermal or spin–orbit terms, and none is a barrier. These values haven't been checked against measurements. A rebuilt layer's shift of levels depends on the structure that its search ended in, which all the methods share. In 76 such layers a second search moved it by a mean 22% (0.24 eV) in r²SCAN+rVV10, and by up to 2 eV, with a change of sign. It moved 78 plain overlayers' shifts by a mean 4%, and seven of those by 0.05 to 0.5 eV."], "members": [{"member": "F", "note": "Its own record lists a doubt.", "r²SCAN+rVV10": 1.23, "RPBE": 1.24, "rev-vdW-DF2": 1.29}, {"member": "Cl", "note": "Its own record lists a doubt.", "r²SCAN+rVV10": 0.5, "RPBE": 0.56, "rev-vdW-DF2": 0.57}, {"member": "Br", "note": "Its own record lists a doubt.", "r²SCAN+rVV10": -0.25, "RPBE": -0.19, "rev-vdW-DF2": -0.16}], "agreement": {"margin": 0.03, "all methods": {"on_each_member's_sign": {"agree": 3, "disagree": 0}, "on_each_pair's_order": {"agree": 3, "disagree": 0}}, "RPBE against r²SCAN+rVV10": {"on_each_member's_sign": {"agree": 3, "disagree": 0}, "on_each_pair's_order": {"agree": 3, "disagree": 0}, "mean_difference": 0.0433, "mean_absolute_difference_as_percent_of_the_mean_size": 6.6, "mean_absolute_difference_in_changes_between_members_as_percent_of_their_mean_size": 3.4}, "rev-vdW-DF2 against r²SCAN+rVV10": {"on_each_member's_sign": {"agree": 3, "disagree": 0}, "on_each_pair's_order": {"agree": 3, "disagree": 0}, "mean_difference": 0.0733, "mean_absolute_difference_as_percent_of_the_mean_size": 11.1, "mean_absolute_difference_in_changes_between_members_as_percent_of_their_mean_size": 2.0}}}, {"quantity": "the energy to take off Co(g), in eV", "methods_and_checks": ["r²SCAN+rVV10. Each value is one local removal from the lowest structure that a search found, with ligands from within 5 Å. What stays behind was only relaxed, so a value is an upper bound, and can jump by several eV between members with the atom that was within reach and how well its hole heals. All the methods share those structures, so their agreement doesn't make such a jump a trend in etching. None has been checked against a measurement. RPBE and rev-vdW-DF2 are single points on the r²SCAN+rVV10 structures and lattice, and of those only rev-vdW-DF2 has dispersion. The cell keeps the untreated lattice, so a modified layer can be strained. Energies have no zero-point, thermal or spin–orbit terms, and none is a barrier."], "members": [{"member": "F", "note": "Bonds cut: 4 Co–Si and 2 Co–F. Its own record lists a doubt.", "r²SCAN+rVV10": 5.03, "RPBE": 4.16, "rev-vdW-DF2": 5.31}, {"member": "Cl", "note": "Bonds cut: 4 Co–Si and 2 Co–Cl. Its own record lists a doubt.", "r²SCAN+rVV10": 5.56, "RPBE": 5.11, "rev-vdW-DF2": 6.0}, {"member": "Br", "note": "Bonds cut: 5 Co–Si and 2 Co–Br. Its own record lists a doubt.", "r²SCAN+rVV10": 5.59, "RPBE": 5.09, "rev-vdW-DF2": 5.94}], "agreement": {"margin": 0.03, "all methods": {"on_each_member's_sign": {"agree": 3, "disagree": 0}, "on_each_pair's_order": {"agree": 2, "disagree": 0, "too_close_to_tell": 1}}, "RPBE against r²SCAN+rVV10": {"on_each_member's_sign": {"agree": 3, "disagree": 0}, "on_each_pair's_order": {"agree": 2, "disagree": 0, "too_close_to_tell": 1}, "mean_difference": -0.607, "mean_absolute_difference_as_percent_of_the_mean_size": 11.2, "mean_absolute_difference_in_changes_between_members_as_percent_of_their_mean_size": 75.0}, "rev-vdW-DF2 against r²SCAN+rVV10": {"on_each_member's_sign": {"agree": 3, "disagree": 0}, "on_each_pair's_order": {"agree": 2, "disagree": 0, "too_close_to_tell": 1}, "mean_difference": 0.357, "mean_absolute_difference_as_percent_of_the_mean_size": 6.6, "mean_absolute_difference_in_changes_between_members_as_percent_of_their_mean_size": 28.6}}}, {"quantity": "the energy to take off CoX₃(g), in eV", "methods_and_checks": ["r²SCAN+rVV10. Each value is one local removal from the lowest structure that a search found, with ligands from within 5 Å. What stays behind was only relaxed, so a value is an upper bound, and can jump by several eV between members with the atom that was within reach and how well its hole heals. All the methods share those structures, so their agreement doesn't make such a jump a trend in etching. None has been checked against a measurement. RPBE and rev-vdW-DF2 are single points on the r²SCAN+rVV10 structures and lattice, and of those only rev-vdW-DF2 has dispersion. The cell keeps the untreated lattice, so a modified layer can be strained. Energies have no zero-point, thermal or spin–orbit terms, and none is a barrier."], "members": [{"member": "F", "note": "Bonds cut: 3 Si–F, 4 Co–Si and 1 Co–F. It had 2 of its 3 ligands, but by the net change it left 1 of those behind, and took 2 from other atoms. Its own record lists a doubt.", "r²SCAN+rVV10": 6.66, "RPBE": 4.5, "rev-vdW-DF2": 6.58}, {"member": "Cl", "note": "Bonds cut: 3 Si–Cl, 2 Co–Cl and 6 Co–Si. It had 1 of its 3 ligands, but by the net change it left 1 of those behind, and took 3 from other atoms. Its own record lists a doubt.", "r²SCAN+rVV10": 2.42, "RPBE": 0.95, "rev-vdW-DF2": 3.06}, {"member": "Br", "note": "Bonds cut: 5 Co–Si, 3 Co–Br and 2 Si–Br. It had 1 of its 3 ligands, and took 2 from other atoms. Its own record lists a doubt.", "r²SCAN+rVV10": 5.12, "RPBE": 2.91, "rev-vdW-DF2": 5.21}], "agreement": {"margin": 0.03, "all methods": {"on_each_member's_sign": {"agree": 3, "disagree": 0}, "on_each_pair's_order": {"agree": 3, "disagree": 0}}, "RPBE against r²SCAN+rVV10": {"on_each_member's_sign": {"agree": 3, "disagree": 0}, "on_each_pair's_order": {"agree": 3, "disagree": 0}, "mean_difference": -1.95, "mean_absolute_difference_as_percent_of_the_mean_size": 41.1, "mean_absolute_difference_in_changes_between_members_as_percent_of_their_mean_size": 17.5}, "rev-vdW-DF2 against r²SCAN+rVV10": {"on_each_member's_sign": {"agree": 3, "disagree": 0}, "on_each_pair's_order": {"agree": 3, "disagree": 0}, "mean_difference": 0.217, "mean_absolute_difference_as_percent_of_the_mean_size": 5.7, "mean_absolute_difference_in_changes_between_members_as_percent_of_their_mean_size": 17.0}}}, {"quantity": "the energy to take off SiX₄(g), in eV", "methods_and_checks": ["r²SCAN+rVV10. Each value is one local removal from the lowest structure that a search found, with ligands from within 5 Å. What stays behind was only relaxed, so a value is an upper bound, and can jump by several eV between members with the atom that was within reach and how well its hole heals. All the methods share those structures, so their agreement doesn't make such a jump a trend in etching. None has been checked against a measurement. RPBE and rev-vdW-DF2 are single points on the r²SCAN+rVV10 structures and lattice, and of those only rev-vdW-DF2 has dispersion. The cell keeps the untreated lattice, so a modified layer can be strained. Energies have no zero-point, thermal or spin–orbit terms, and none is a barrier."], "members": [{"member": "F", "note": "Bonds cut: 1 Co–Si and 2 Si–F. It had 3 of its 4 ligands, and took 1 from other atoms. Its own record lists a doubt.", "r²SCAN+rVV10": 0.95, "RPBE": -0.55, "rev-vdW-DF2": 0.65}, {"member": "Cl", "note": "Bonds cut: 1 Si–Si, 1 Co–Cl and 1 Si–Cl. It had 3 of its 4 ligands, and took 1 from other atoms. Its own record lists a doubt.", "r²SCAN+rVV10": -1.62, "RPBE": -3.33, "rev-vdW-DF2": -1.27}, {"member": "Br", "note": "Bonds cut: 1 Si–Br and 1 Si–Si. It had 3 of its 4 ligands, and took 1 from other atoms. Its own record lists a doubt.", "r²SCAN+rVV10": 0.88, "RPBE": -1.89, "rev-vdW-DF2": 0.5}], "agreement": {"margin": 0.03, "all methods": {"on_each_member's_sign": {"agree": 1, "disagree": 2}, "on_each_pair's_order": {"agree": 3, "disagree": 0}}, "RPBE against r²SCAN+rVV10": {"on_each_member's_sign": {"agree": 1, "disagree": 2}, "on_each_pair's_order": {"agree": 3, "disagree": 0}, "mean_difference": -1.99, "mean_absolute_difference_as_percent_of_the_mean_size": 173.3, "mean_absolute_difference_in_changes_between_members_as_percent_of_their_mean_size": 49.4}, "rev-vdW-DF2 against r²SCAN+rVV10": {"on_each_member's_sign": {"agree": 3, "disagree": 0}, "on_each_pair's_order": {"agree": 3, "disagree": 0}, "mean_difference": -0.11, "mean_absolute_difference_as_percent_of_the_mean_size": 29.9, "mean_absolute_difference_in_changes_between_members_as_percent_of_their_mean_size": 28.4}}}]}